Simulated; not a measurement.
{"formula": "AsP2O7", "space_group": "P1", "property": "Raman spectrum", "method": {"name": "harmonic modes at Γ, from force constants, Born charges and Raman tensors by perturbation theory in r²SCAN, with Placzek's formula for a powder's areas at 532 nm and 300 K, off resonance", "program": "The DFT code, with our own scripts for the modes, their symmetries and their areas", "known_error": "In our tests on 40 insulators, half of 110 measured Raman lines were met within 1.4%, and nine in ten within 7%; the line of largest area was the one that is measured strongest in 8 of 10 crystals (whose spectra we took from memory), and no efficiency was set against a measured one."}, "notes": ["Strongest means of largest area. Widths aren't calculated, and a narrow line may stand taller.", "Only a few kinds of bond are examined in naming a mode's motion, so it may also stretch others.", "Stability away from Γ wasn't calculated.", "The remaining notes are on the crystal's structure and ground state.", "The gap in r²SCAN is typically 20 to 30% too narrow, by our tests."], "structure": {"cell": {"a": 4.667, "b": 6.899, "c": 8.145, "alpha": 88.26, "beta": 89.16, "gamma": 72.87}, "sites": [["As", "1a", 0, 0, 0], ["As", "1a", 0.4807, 0.5653, 0.5154], ["P", "1a", 0.0272, 0.3782, 0.7637], ["P", "1a", 0.4215, 0.1995, 0.1957], ["P", "1a", 0.6228, 0.7565, 0.8367], ["P", "1a", 0.8432, 0.8276, 0.3274], ["O", "1a", 0.07, 0.1634, 0.8404], ["O", "1a", 0.0776, 0.8184, 0.4505], ["O", "1a", 0.1449, 0.1231, 0.1585], ["O", "1a", 0.3116, 0.4317, 0.7615], ["O", "1a", 0.331, 0.4066, 0.2543], ["O", "1a", 0.3778, 0.8229, 0.9667], ["O", "1a", 0.5118, 0.7703, 0.6611], ["O", "1a", 0.6045, 0.0475, 0.3353], ["O", "1a", 0.6259, 0.1647, 0.039], ["O", "1a", 0.6716, 0.6709, 0.3477], ["O", "1a", 0.7931, 0.5304, 0.8862], ["O", "1a", 0.8488, 0.8806, 0.8382], ["O", "1a", 0.8751, 0.3953, 0.5975], ["O", "1a", 0.9499, 0.8081, 0.1441]], "relaxed_in": "r²SCAN", "starting_structure": "a guess, made by putting other elements into another crystal's structure, and relaxing or resizing it with learned potentials"}, "values": {"lines_allowed_by_symmetry": 57, "strongest_line_cm-1": 1305, "strongest_line_percent_of_area": 11, "strongest_line_efficiency_1e-9_per_cm_per_sr": 120, "total_efficiency_1e-9_per_cm_per_sr": 1100, "lines": [{"frequency_cm-1": 61, "symmetry": "A", "area_percent_of_strongest": 29, "kinetic_energy_and_motion": "O 67%, P 26%"}, {"frequency_cm-1": 91, "symmetry": "A", "area_percent_of_strongest": 63, "kinetic_energy_and_motion": "O 71%, As 23%; bends P₂O₇ groups"}, {"frequency_cm-1": 106, "symmetry": "A", "area_percent_of_strongest": 10, "kinetic_energy_and_motion": "O 79%"}, {"frequency_cm-1": 119, "symmetry": "A", "area_percent_of_strongest": 49, "kinetic_energy_and_motion": "O 71%, As 17%"}, {"frequency_cm-1": 147, "symmetry": "A", "area_percent_of_strongest": 44, "kinetic_energy_and_motion": "O 47%, As 43%"}, {"frequency_cm-1": 157, "symmetry": "A", "area_percent_of_strongest": 30, "kinetic_energy_and_motion": "O 71%, P 16%"}, {"frequency_cm-1": 170, "symmetry": "A", "area_percent_of_strongest": 41, "kinetic_energy_and_motion": "O 71%, As 16%"}, {"frequency_cm-1": 178, "symmetry": "A", "area_percent_of_strongest": 13, "kinetic_energy_and_motion": "O 65%, As 21%"}, {"frequency_cm-1": 203, "symmetry": "A", "area_percent_of_strongest": 2, "kinetic_energy_and_motion": "O 73%, As 19%"}, {"frequency_cm-1": 210, "symmetry": "A", "area_percent_of_strongest": 3, "kinetic_energy_and_motion": "O 79%"}, {"frequency_cm-1": 221, "symmetry": "A", "area_percent_of_strongest": 26, "kinetic_energy_and_motion": "O 48%, As 36%, P 15%"}, {"frequency_cm-1": 237, "symmetry": "A", "area_percent_of_strongest": 13, "kinetic_energy_and_motion": "O 70%, As 21%"}, {"frequency_cm-1": 249, "symmetry": "A", "area_percent_of_strongest": 15, "kinetic_energy_and_motion": "O 53%, As 33%"}, {"frequency_cm-1": 253, "symmetry": "A", "area_percent_of_strongest": 27, "kinetic_energy_and_motion": "O 79%; bends P₂O₇ groups"}, {"frequency_cm-1": 258, "symmetry": "A", "area_percent_of_strongest": 7, "kinetic_energy_and_motion": "O 79%"}, {"frequency_cm-1": 287, "symmetry": "A", "area_percent_of_strongest": 14, "kinetic_energy_and_motion": "O 70%, As 16%; bends P₂O₇ groups"}, {"frequency_cm-1": 293, "symmetry": "A", "area_percent_of_strongest": 11, "kinetic_energy_and_motion": "O 61%, As 31%"}, {"frequency_cm-1": 299, "symmetry": "A", "area_percent_of_strongest": 4, "kinetic_energy_and_motion": "O 81%; bends P₂O₇ groups"}, {"frequency_cm-1": 316, "symmetry": "A", "area_percent_of_strongest": 6, "kinetic_energy_and_motion": "O 62%, As 34%"}, {"frequency_cm-1": 342, "symmetry": "A", "area_percent_of_strongest": 4, "kinetic_energy_and_motion": "O 85%; bends P₂O₇ groups"}, {"frequency_cm-1": 352, "symmetry": "A", "area_percent_of_strongest": 5, "kinetic_energy_and_motion": "O 87%; bends P₂O₇ groups"}, {"frequency_cm-1": 359, "symmetry": "A", "area_percent_of_strongest": 8, "kinetic_energy_and_motion": "O 81%; bends P₂O₇ groups"}, {"frequency_cm-1": 379, "symmetry": "A", "area_percent_of_strongest": 45, "kinetic_energy_and_motion": "O 86%; bends P₂O₇ groups"}, {"frequency_cm-1": 389, "symmetry": "A", "area_percent_of_strongest": 31, "kinetic_energy_and_motion": "O 91%; bends P₂O₇ groups"}, {"frequency_cm-1": 412, "symmetry": "A", "area_percent_of_strongest": 4, "kinetic_energy_and_motion": "O 83%; bends P₂O₇ groups"}, {"frequency_cm-1": 414, "symmetry": "A", "area_percent_of_strongest": 9, "kinetic_energy_and_motion": "O 69%, As 16%, P 15%; bends P₂O₇ groups"}, {"frequency_cm-1": 420, "symmetry": "A", "area_percent_of_strongest": 5, "kinetic_energy_and_motion": "O 80%, P 17%; bends P₂O₇ groups"}, {"frequency_cm-1": 427, "symmetry": "A", "area_percent_of_strongest": 5, "kinetic_energy_and_motion": "O 82%; bends P₂O₇ groups"}, {"frequency_cm-1": 452, "symmetry": "A", "area_percent_of_strongest": 11, "kinetic_energy_and_motion": "O 76%; bends P₂O₇ groups"}, {"frequency_cm-1": 479, "symmetry": "A", "area_percent_of_strongest": 14, "kinetic_energy_and_motion": "O 78%, P 17%; bends P₂O₇ groups"}, {"frequency_cm-1": 490, "symmetry": "A", "area_percent_of_strongest": 2, "kinetic_energy_and_motion": "O 78%, P 17%; bends P₂O₇ groups"}, {"frequency_cm-1": 510, "symmetry": "A", "area_percent_of_strongest": 16, "kinetic_energy_and_motion": "O 75%, P 23%; bends P₂O₇ groups"}, {"frequency_cm-1": 522, "symmetry": "A", "area_percent_of_strongest": 11, "kinetic_energy_and_motion": "O 64%, P 31%; bends P₂O₇ groups"}, {"frequency_cm-1": 530, "symmetry": "A", "area_percent_of_strongest": 8, "kinetic_energy_and_motion": "O 65%, P 31%; bends P₂O₇ groups"}, {"frequency_cm-1": 536, "symmetry": "A", "area_percent_of_strongest": 23, "kinetic_energy_and_motion": "O 63%, P 31%; bends P₂O₇ groups"}, {"frequency_cm-1": 545, "symmetry": "A", "area_percent_of_strongest": 3, "kinetic_energy_and_motion": "O 66%, P 31%; bends P₂O₇ groups"}, {"frequency_cm-1": 590, "symmetry": "A", "area_percent_of_strongest": 13, "kinetic_energy_and_motion": "O 79%, P 17%; bends P₂O₇ groups"}, {"frequency_cm-1": 597, "symmetry": "A", "area_percent_of_strongest": 18, "kinetic_energy_and_motion": "O 62%, P 33%; bends P₂O₇ groups"}, {"frequency_cm-1": 606, "symmetry": "A", "area_percent_of_strongest": 40, "kinetic_energy_and_motion": "O 84%; bends P₂O₇ groups"}, {"frequency_cm-1": 632, "symmetry": "A", "area_percent_of_strongest": 3, "kinetic_energy_and_motion": "O 65%, P 23%; bends P₂O₇ groups"}, {"frequency_cm-1": 641, "symmetry": "A", "area_percent_of_strongest": 4, "kinetic_energy_and_motion": "O 56%, P 39%; bends P₂O₇ groups"}, {"frequency_cm-1": 751, "symmetry": "A", "area_percent_of_strongest": 5, "kinetic_energy_and_motion": "P 50%, O 49%; stretches P–O symmetrically"}, {"frequency_cm-1": 776, "symmetry": "A", "area_percent_of_strongest": 3, "kinetic_energy_and_motion": "O 55%, P 43%; stretches P–O"}, {"frequency_cm-1": 900, "symmetry": "A", "area_percent_of_strongest": 3, "kinetic_energy_and_motion": "O 79%, P 20%; stretches P–O"}, {"frequency_cm-1": 908, "symmetry": "A", "area_percent_of_strongest": 2, "kinetic_energy_and_motion": "O 71%, P 29%; stretches P–O antisymmetrically"}, {"frequency_cm-1": 936, "symmetry": "A", "area_percent_of_strongest": 2, "kinetic_energy_and_motion": "O 77%, P 22%; stretches P–O"}, {"frequency_cm-1": 986, "symmetry": "A", "area_percent_of_strongest": 6, "kinetic_energy_and_motion": "O 67%, P 33%; stretches P–O antisymmetrically"}, {"frequency_cm-1": 1001, "symmetry": "A", "area_percent_of_strongest": 3, "kinetic_energy_and_motion": "O 65%, P 35%; stretches P–O antisymmetrically"}, {"frequency_cm-1": 1016, "symmetry": "A", "area_percent_of_strongest": 6, "kinetic_energy_and_motion": "O 92%; stretches P–O"}, {"frequency_cm-1": 1023, "symmetry": "A", "area_percent_of_strongest": 2, "kinetic_energy_and_motion": "O 82%, P 17%; stretches P–O"}, {"frequency_cm-1": 1046, "symmetry": "A", "area_percent_of_strongest": 5, "kinetic_energy_and_motion": "O 81%, P 19%; stretches P–O"}, {"frequency_cm-1": 1053, "symmetry": "A", "area_percent_of_strongest": 4, "kinetic_energy_and_motion": "O 72%, P 27%; stretches P–O antisymmetrically"}, {"frequency_cm-1": 1086, "symmetry": "A", "area_percent_of_strongest": 5, "kinetic_energy_and_motion": "O 76%, P 24%; stretches P–O"}, {"frequency_cm-1": 1142, "symmetry": "A", "area_percent_of_strongest": 9, "kinetic_energy_and_motion": "O 65%, P 34%; stretches P–O antisymmetrically"}, {"frequency_cm-1": 1201, "symmetry": "A", "area_percent_of_strongest": 27, "kinetic_energy_and_motion": "O 59%, P 40%; stretches P–O antisymmetrically"}, {"frequency_cm-1": 1207, "symmetry": "A", "area_percent_of_strongest": 27, "kinetic_energy_and_motion": "O 61%, P 39%; stretches P–O antisymmetrically"}, {"frequency_cm-1": 1305, "symmetry": "A", "area_percent_of_strongest": 100, "kinetic_energy_and_motion": "O 59%, P 41%; stretches P–O antisymmetrically"}], "optical_modes_by_where_symmetry_allows_them": {"Raman and infrared": "57A"}, "mean_electronic_permittivity": 2.99}, "ground_state": {"method": "r²SCAN", "program": "dft", "energy_above_hull_meV_per_atom": 3, "magnetic_order": "none"}, "notes_on_the_results": {"notes": ["In the vibration at 1305 cm⁻¹, with the largest move of an atom taken as 0.1 Å, the first-order changes of length include −0.04 to +0.16 Å for P–O (1.46 to 1.63 Å long, and changing most at 1.46).", "For the three strongest lines, the sites with at least 15% of the kinetic energy are: O5 (53%) and P2 (38%) in the A line at 1305 cm⁻¹; As2 (19%) in the A line at 91 cm⁻¹; O2 (19%) in the A line at 119 cm⁻¹. An element's sites are numbered in the structure's order.", "Polar modes are given at their transverse frequencies, with only the Raman area that is scattered within about 15 cm⁻¹ of those. Their longitudinal and oblique waves scatter at other frequencies, up to 1330 cm⁻¹, and are left out of the lines, the total and the shares."]}, "run_times": {"this_property": ["r²SCAN DFPT Γ-point phonons, permittivity and Born charges with their ground state (20 atoms, 48 k-points, further k-points of its own for the field's response): 76 s on 16 vCPUs (AMD EPYC).", "r²SCAN DFPT Raman tensors and χ⁽²⁾ with their ground state (20 atoms, 24 k-points, 45-point k-mesh for the density and further k-points of its own for the field's response): 2.1 min on 16 vCPUs (AMD EPYC).", "Together these used 54 vCPU-minutes."]}}